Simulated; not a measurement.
{"formula": "AgCd2GaTe4", "space_group": "I-42m", "property": "phonon spectrum", "method": {"name": "harmonic phonons by finite displacements in r²SCAN+rVV10", "program": "The DFT code for the forces and phonopy 4.13 for the interpolation, with our own scripts for the force constants and sums", "known_error": "In our tests of r²SCAN on insulators without moments, the highest optical frequency at Γ, without any longitudinal shift, was typically 1.3% from the measured one (91 crystals) and the entropy at 298 K 1.2% (62), with nine in ten within about 6 and 4%, but one soft polar mode was 30% too low."}, "notes": ["The force constants are from frozen waves at 4 distinct wavevectors, on a superlattice that is at least 12 Å across.", "The LO–TO splitting is from Born charges and ε∞ found by perturbation theory with r²SCAN.", "The optical frequencies at Γ are without the shift of the longitudinal modes.", "The sums over the modes are given whether or not the crystal survives to each temperature, and leave out anharmonicity and thermal expansion.", "An instability between the calculated wavevectors could be missed, as could a weak one to a uniform strain.", "The Debye temperature is that of a Debye spectrum with the same mean frequency, and can lie far from the usual one, which rests on the sound waves.", "The dispersion's lines are in the reciprocal axes of the conventional cell, and run from Γ up to the wave that doubles the primitive cell. A point with * is interpolated, which is least sure for the lowest branches, and can make a real mode imaginary. At ζ = 0 the longitudinal modes have their shift for that direction.", "Wavevectors q are in the reciprocal axes of the conventional cell.", "The values leave out spin–orbit coupling.", "The remaining notes are on the crystal's structure and ground state.", "r²SCAN+rVV10 puts Cu's and Ag's filled d levels too high, so such a compound's gap is typically 0.6 to 1.1 eV too narrow, and can close.", "With spin–orbit coupling a gap in r²SCAN+rVV10 is usually too narrow, so it needn't be nearer the real one than the gap without."], "structure": {"cell": {"a": 6.424, "c": 12.54}, "sites": [["Ag", "2a", 0, 0, 0], ["Cd", "4d", 0, 0.5, 0.25], ["Ga", "2b", 0, 0, 0.5], ["Te", "8i", 0.2396, 0.2396, 0.3823]], "relaxed_in": "r²SCAN+rVV10", "starting_structure": "a guess, made by putting other elements into another crystal's structure, and relaxing or resizing it with learned potentials"}, "values": {"has_imaginary_modes": false, "highest_frequency_cm-1": 210, "optical_frequencies_at_gamma_cm-1": [30, 30, 45, 51, 57, 57, 112, 112, 123, 124, 124, 139, 140, 146, 146, 150, 150, 163, 197, 199, 199], "highest_longitudinal_frequency_at_gamma_cm-1": 210, "frequencies_at_zone_boundary_cm-1": {"q = (1/2, 1/2, 0)": [27, 28, 29, 30, 35, 36, 52, 54, 94, 95, 108, 112, 126, 133, 135, 141, 145, 150, 150, 153, 161, 200, 202, 206], "q = (0, 0, 1)": [28, 28, 31, 33, 33, 42, 44, 44, 79, 83, 117, 117, 127, 134, 136, 144, 144, 151, 151, 154, 162, 203, 203, 206], "q = (1/2, 0, 1/2)": [30, 32, 38, 39, 40, 50, 55, 57, 83, 83, 105, 106, 126, 132, 138, 143, 144, 148, 153, 159, 160, 193, 205, 208]}, "dispersion_cm-1": {"(ζ, 0, 0)": {"ζ = 0": [0, 0, 0, 30, 30, 45, 51, 57, 57, 112, 115, 123, 124, 124, 139, 140, 146, 146, 150, 158, 163, 197, 199, 210], "ζ = 1/4*": [21, 24, 33, 34, 39, 42, 52, 56, 56, 105, 106, 120, 126, 130, 138, 139, 145, 147, 150, 160, 163, 194, 202, 209], "ζ = 1/2*": [31, 35, 35, 36, 42, 52, 53, 56, 76, 92, 99, 111, 124, 133, 139, 141, 145, 149, 152, 159, 160, 193, 205, 207], "ζ = 3/4*": [32, 33, 34, 36, 38, 44, 46, 51, 81, 88, 105, 113, 128, 130, 137, 144, 149, 150, 154, 155, 158, 199, 205, 205], "ζ = 1": [28, 28, 31, 33, 33, 42, 44, 44, 79, 83, 117, 117, 127, 134, 136, 144, 144, 151, 151, 154, 162, 203, 203, 206]}, "(ζ, ζ, 0)": {"ζ = 0": [0, 0, 0, 30, 30, 45, 51, 57, 57, 112, 115, 123, 124, 124, 139, 140, 146, 146, 150, 158, 163, 197, 199, 210], "ζ = 1/8*": [13, 18, 29, 30, 34, 43, 52, 55, 57, 107, 110, 122, 126, 127, 137, 140, 146, 147, 149, 159, 163, 196, 200, 209], "ζ = 1/4*": [23, 30, 32, 35, 40, 50, 51, 54, 60, 100, 108, 119, 128, 130, 134, 142, 145, 149, 149, 160, 160, 195, 203, 207], "ζ = 3/8*": [28, 29, 32, 35, 36, 41, 51, 54, 79, 101, 108, 113, 127, 133, 133, 142, 145, 148, 152, 155, 161, 197, 204, 205], "ζ = 1/2": [27, 28, 29, 30, 35, 36, 52, 54, 94, 95, 108, 112, 126, 133, 135, 141, 145, 150, 150, 153, 161, 200, 202, 206]}, "(0, 0, ζ)": {"ζ = 0": [0, 0, 0, 30, 30, 45, 51, 57, 57, 112, 112, 123, 124, 124, 140, 146, 146, 150, 150, 151, 163, 199, 199, 207], "ζ = 1/4*": [11, 11, 21, 30, 30, 43, 50, 55, 55, 113, 113, 120, 124, 126, 138, 146, 146, 150, 150, 154, 162, 200, 200, 207], "ζ = 1/2*": [21, 21, 31, 31, 39, 39, 50, 50, 50, 110, 115, 115, 125, 129, 136, 145, 145, 150, 150, 158, 160, 201, 201, 207], "ζ = 3/4*": [27, 27, 32, 32, 34, 43, 46, 46, 63, 97, 117, 117, 126, 134, 135, 145, 145, 151, 151, 156, 161, 203, 203, 206], "ζ = 1": [28, 28, 31, 33, 33, 42, 44, 44, 79, 83, 117, 117, 127, 134, 136, 144, 144, 151, 151, 154, 162, 203, 203, 206]}}, "density_of_states": {"bin_width_cm-1": 20, "percent_of_modes": [1, 20, 14, 2, 5, 9, 13, 23, 2, 4, 9]}, "mean_frequency_cm-1": 109, "mean_frequency_by_element_cm-1": {"Ag": 77, "Cd": 96, "Ga": 161, "Te": 110}, "debye_temperature_of_the_mean_frequency_K": 209, "widest_gap_cm-1": 30, "branch_groups": [{"branches": 21, "range_cm-1": [0, 163], "kinetic_energy_percent": {"Te": 53, "Cd": 29, "Ag": 14}}, {"branches": 3, "range_cm-1": [193, 210], "kinetic_energy_percent": {"Ga": 69, "Te": 30}}], "zero_point_energy_meV_per_atom": 20.2, "vibrational_free_energy_meV_per_atom": {"50 K": 18, "100 K": 10, "200 K": -21, "298 K": -63, "600 K": -237, "1000 K": -528}, "vibrational_entropy_J_per_K_mol_atoms": {"50 K": 10.0, "100 K": 21.4, "200 K": 36.6, "298 K": 46.1, "600 K": 63.3, "1000 K": 76.0}, "isochoric_heat_capacity_J_per_K_mol_atoms": {"50 K": 12.7, "100 K": 19.8, "200 K": 23.4, "298 K": 24.2, "600 K": 24.8, "1000 K": 24.9}, "isochoric_specific_heat_at_298_K_J_per_g_K": 0.212, "mean_on_site_force_constant_N_per_m": {"Ag": 49, "Cd": 78, "Ga": 123, "Te": 113}, "rms_displacement_along_one_axis_at_298_K_Å": {"Ag": 0.176, "Cd": 0.153, "Ga": 0.125, "Te": 0.129}, "rms_displacement_along_one_axis_at_0_K_Å": {"Ag": 0.054, "Cd": 0.049, "Ga": 0.047, "Te": 0.042}, "rms_displacement_by_axis_at_298_K_Å": {"Ag": {"c": 0.179, "perpendicular to c": 0.174}, "Cd": {"c": 0.152, "perpendicular to c": 0.154}, "Ga": {"c": 0.121, "perpendicular to c": 0.127}, "Te": {"c": 0.132, "perpendicular to c": 0.128}}}, "ground_state": {"method": "r²SCAN+rVV10", "program": "dft", "energy_above_hull_meV_per_atom": 6, "magnetic_order": "none"}, "notes_on_the_results": {"notes": ["The zone's boundary is listed only where a wave doubles the cell. The softest mode there has 48% of its kinetic energy on Te, 32% on Cd and 18% on Ag."]}, "run_times": {"this_property": ["r²SCAN+rVV10 single point (8 atoms, 256 k-points): 28 s on 4 vCPUs (AMD EPYC).", "r²SCAN+rVV10 single point, 34 runs: from 20 s (8 atoms, 256 k-points) to 58 s (16 atoms, 128 k-points) on 16 vCPUs (AMD EPYC), summing to 22 min.", "r²SCAN DFPT permittivity and Born charges with their ground state (8 atoms, 5×5×5 k-mesh, 10×10×10 k-mesh for the density and further k-points of its own for the field's response): 1.9 min on 16 vCPUs (AMD EPYC).", "phonopy, phonon spectrum and thermal properties from given force constants (8 atoms): 2 s on 4 vCPUs (AMD EPYC).", "phonopy, phonon density of states from given force constants (8 atoms): 2 s on 4 vCPUs (AMD EPYC).", "phonopy, phonon dispersion from given force constants (8 atoms): 2 s on 4 vCPUs (AMD EPYC).", "Together these used 6.4 vCPU-hours."]}}